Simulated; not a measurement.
{"series": "Thermal ALD from Co(acac)2 and SiH4 and then H2", "what_changes": "the film or its face", "about": "These values are gathered from the members' own records, and the series may have further members that aren't given here. A pair of members is compared in the methods that have both. The methods disagree on it if two put it in opposite orders, each by more than any stated margin, and it's otherwise too close to tell if one is within that margin. Signs are counted likewise. A percentage is null where the mean size is within the margin. Agreement between methods doesn't show that they're right.", "quantities": [{"quantity": "the lowest temperature at which the film grows, limited or not, in K", "methods_and_checks": ["Our own mean-field simulations of thermal ALD on one face of the film, every 25 °C from 50 to 650 °C, with rate constants from plane-wave DFT: rev-vdW-DF2's structures and vibrations, and each functional's single points. Doses are 10 Pa of the precursor for 2 s and 100 Pa of each co-reactant for 10 s. optB88-vdW is close kin to rev-vdW-DF2, and RPBE has no dispersion, which can give a molecule a false barrier to landing. The model has only the film's own surface and buries free carbon only where a quantity says so, so it can miss the decomposition that ends a real window. It assumes that by-products never return, so that an uphill cycle can run, that a dose of Si or B limits itself, and that just one layer of a compound film can react in a cycle, and mixes freely. It also assumes that H and a co-reactant's own species don't crowd the precursor's, though in DFT's layers they do. Many windows rest on that, so a note gives rev-vdW-DF2's value with shared crowding where it differs. Each cycle has its own list of steps, whose choice can change a carbon-bearing precursor's growth hundreds of times, and decide whether there is any. A full layer can jam, since a step's products need their whole size in it, which can give a false lack of growth. Growth can be very sensitive to those sizes: making one residue 7% smaller cut one cycle's a hundredfold, and giving fragments that differ only in H their own sizes, in place of one, moved some onsets by over 200 K, in several functionals alike. Growth counts as the film's where it's near its composition, the precursor doesn't go on depositing with its residues, and no one foreign solid stays favoured, with over one atom a nm² of its foreign elements on the face, through all the doses (in unlimited growth, the precursor's) of the last cycle, or of most of the last ones where they swing. One usually is after some dose, so a real film may be impure. Growth doesn't count as self-limited where a longer dose of the precursor, or of a co-reactant with Al or Zn, was found to raise the deposit steeply, to several layers. All four functionals put every checked deposition from a halide, a carbonyl or RuO4 too far uphill, by about half of its enthalpy's mean size, so a lack of growth, or etching, may be false even where they agree. This model missed our pass mark against published processes (70% of each outcome right, and temperatures within 50 K, better than guessing their median and 75% in order). So did an earlier version, whose cases guided its changes. It ran at its own doses, on flat faces, and is fitted to no case, but wasn't built blind to any. Growth counted, self-limited or not, at any temperature that the paper tried, unless one foreign solid stayed favoured. The figures are rev-vdW-DF2's. Its new cases are too few for a pass. Of 6 processes that grew the metal, it grew it in 3, but all of those are just old cases with one more dose. In 6 that grew an oxide or a nitride, it grew no metal, but nothing else either. For 7 precursors, its temperatures of decomposition were a mean 219 K from the published ones (42% of the absolute temperature; +162 K with its sign), or 120 K (23%; +40 K) if their carbon can become graphite, against 85 K for guessing their median. Many of the published ones are only upper bounds, and one is disputed. On the old cases, which are no test of the changes, it grew the metal in 19 of the 24 that did (RPBE in 4, and rev-vdW-DF2 in 2 if every adsorbate crowds every other), and wrongly in 3 of the 11 that didn't. It was off by 78 K (16%; +58 K) in 18 lowest reported temperatures of growth, against 47 K for guessing, and by 267 K (50%; +255 K) in 8 of decomposition, or 126 K (24%; +37 K) with graphite, against 86 K. Temperatures outside 50 to 650 °C count as those ends, and without graphite 9 of the 15 precursors didn't decompose below 650 °C. Most of the processes that grew the metal burn the ligands of Ru, Rh or Ir, and none confirms the model's growth from a chloride, or of a silicide or an aluminide. The model also missed our pass mark on published processes for Co, Cu, Ni, Pt, W and four nitrides, with no silicide or aluminide among them. They were listed beforehand, but the model was then changed after runs on closely related cycles, and a few weren't calculated. In rev-vdW-DF2 it grew the metal in 13 of 15 that did (7 if every adsorbate crowds every other, and 4 in RPBE), though two of those were only a Cu precursor's own decomposition. The count stayed at 13 until more of nitrogen's steps were added, which made it 14, but that came after these results had been seen, so the gain is no test. It grew the metal in just 2 of 12 more that had been set aside as poorer tests. It grew a conducting nitride in 2 of 10 that did, and only from 450 °C. Of 28 that gave an oxide, another nitride or nothing, it wrongly grew the conductor in 11 (4 with that crowding), and nothing in 14. With O₂ or O₃ as the only co-reactant, all 12 processes of Co, Cu, Ni and W really gave oxides, but it gave the metal in 7. It was off by a mean 122 K (23% of the absolute temperature; +89 K with its sign) in 11 lowest reported temperatures of growth, most of all on the nitrides, against 79 K for guessing their median. In 11 temperatures of decomposition, many only bounds and none on Cu or Ni, it was off by 264 K (51%; +264 K), or 135 K (26%; +84 K) with graphite, against 66 K. Those figures count as 650 °C the 2 that didn't grow below that, and the 7 that didn't decompose (1 with graphite)."], "members": [{"member": "CoSi(100)", "note": "None up to 923 K in rev-vdW-DF2, r²SCAN+rVV10, optB88-vdW and RPBE. Any metal from the precursor by itself grows at this compound face's rates, though it would soon cover the face, so such growth may be false. The precursor's carbon has no sink in the model's main runs, so any that stays shuts the face, and limits the growth by assumption. A lack of deposition by the precursor alone, or a window's upper end, is therefore no sign that it's stable. In the other limit, if its carbon can also become graphite with no barrier, which may be too easy, the precursor alone still stops up to 650 °C in rev-vdW-DF2. Other residues, or fragments that don't reach bare C, can still shut the face, so that is no sign of stability either. Each functional takes free Co(acac)2 at its own lowest spin, with 1 unpaired electron in rev-vdW-DF2, but 3 in r²SCAN+rVV10. On the face they all began from rev-vdW-DF2's spin, so one that favours another may bind it too weakly, by up to several tenths of an eV."}, {"member": "CoSi₂(110)", "note": "None up to 923 K in r²SCAN+rVV10, optB88-vdW and RPBE. With shared crowding, none. The cycles already deposit from 848 K in rev-vdW-DF2 (solid SiO2), 923 K in r²SCAN+rVV10 (solid SiO2) and 873 K in optB88-vdW (solid SiO2), and only the favouring of that solid keeps this from counting. How much of it would form wasn't calculated. The precursor's carbon has no sink in the model's main runs, so any that stays shuts the face, and limits the growth by assumption. A lack of deposition by the precursor alone, or a window's upper end, is therefore no sign that it's stable. In the other limit, if its carbon can also become graphite with no barrier, which may be too easy, the precursor alone still stops up to 650 °C in rev-vdW-DF2. Other residues, or fragments that don't reach bare C, can still shut the face, so that is no sign of stability either. Each functional takes free Co(acac)2 at its own lowest spin, with 1 unpaired electron in rev-vdW-DF2, but 3 in r²SCAN+rVV10. On the face they all began from rev-vdW-DF2's spin, so one that favours another may bind it too weakly, by up to several tenths of an eV. Near or below the simulated amounts of O*, DFT's layers rebuild the face or react, so their saturation is unsure, and a real face may go on reacting.", "rev-vdW-DF2": 923.0}, {"member": "CoSi₂(111)", "note": "None up to 923 K in rev-vdW-DF2, optB88-vdW and RPBE. The cycles already deposit from 573 K in rev-vdW-DF2 (solid SiO2), 573 K in r²SCAN+rVV10 (solid SiO2) and 723 K in optB88-vdW (solid SiO2), and only the favouring of that solid keeps this from counting. How much of it would form wasn't calculated. Any metal from the precursor by itself grows at this compound face's rates, though it would soon cover the face, so such growth may be false. The precursor's carbon has no sink in the model's main runs, so any that stays shuts the face, and limits the growth by assumption. A lack of deposition by the precursor alone, or a window's upper end, is therefore no sign that it's stable. In the other limit, if its carbon can also become graphite with no barrier, which may be too easy, the precursor alone still stops up to 650 °C in rev-vdW-DF2. Other residues, or fragments that don't reach bare C, can still shut the face, so that is no sign of stability either. Each functional takes free Co(acac)2 at its own lowest spin, with 1 unpaired electron in rev-vdW-DF2, but 3 in r²SCAN+rVV10. On the face they all began from rev-vdW-DF2's spin, so one that favours another may bind it too weakly, by up to several tenths of an eV. Near or below the simulated amounts of O*, DFT's layers rebuild the face or react, so their saturation is unsure, and a real face may go on reacting.", "r²SCAN+rVV10": 773.0}]}, {"quantity": "the lowest temperature at which the precursor by itself goes on depositing its metal, or a carbide, nitride, oxide or phosphide of it, in K", "methods_and_checks": ["Our own mean-field simulations of thermal ALD on one face of the film, every 25 °C from 50 to 650 °C, with rate constants from plane-wave DFT: rev-vdW-DF2's structures and vibrations, and each functional's single points. Doses are 10 Pa of the precursor for 2 s and 100 Pa of each co-reactant for 10 s. optB88-vdW is close kin to rev-vdW-DF2, and RPBE has no dispersion, which can give a molecule a false barrier to landing. The model has only the film's own surface and buries free carbon only where a quantity says so, so it can miss the decomposition that ends a real window. It assumes that by-products never return, so that an uphill cycle can run, that a dose of Si or B limits itself, and that just one layer of a compound film can react in a cycle, and mixes freely. It also assumes that H and a co-reactant's own species don't crowd the precursor's, though in DFT's layers they do. Many windows rest on that, so a note gives rev-vdW-DF2's value with shared crowding where it differs. Each cycle has its own list of steps, whose choice can change a carbon-bearing precursor's growth hundreds of times, and decide whether there is any. A full layer can jam, since a step's products need their whole size in it, which can give a false lack of growth. Growth can be very sensitive to those sizes: making one residue 7% smaller cut one cycle's a hundredfold, and giving fragments that differ only in H their own sizes, in place of one, moved some onsets by over 200 K, in several functionals alike. Growth counts as the film's where it's near its composition, the precursor doesn't go on depositing with its residues, and no one foreign solid stays favoured, with over one atom a nm² of its foreign elements on the face, through all the doses (in unlimited growth, the precursor's) of the last cycle, or of most of the last ones where they swing. One usually is after some dose, so a real film may be impure. Growth doesn't count as self-limited where a longer dose of the precursor, or of a co-reactant with Al or Zn, was found to raise the deposit steeply, to several layers. All four functionals put every checked deposition from a halide, a carbonyl or RuO4 too far uphill, by about half of its enthalpy's mean size, so a lack of growth, or etching, may be false even where they agree. This model missed our pass mark against published processes (70% of each outcome right, and temperatures within 50 K, better than guessing their median and 75% in order). So did an earlier version, whose cases guided its changes. It ran at its own doses, on flat faces, and is fitted to no case, but wasn't built blind to any. Growth counted, self-limited or not, at any temperature that the paper tried, unless one foreign solid stayed favoured. The figures are rev-vdW-DF2's. Its new cases are too few for a pass. Of 6 processes that grew the metal, it grew it in 3, but all of those are just old cases with one more dose. In 6 that grew an oxide or a nitride, it grew no metal, but nothing else either. For 7 precursors, its temperatures of decomposition were a mean 219 K from the published ones (42% of the absolute temperature; +162 K with its sign), or 120 K (23%; +40 K) if their carbon can become graphite, against 85 K for guessing their median. Many of the published ones are only upper bounds, and one is disputed. On the old cases, which are no test of the changes, it grew the metal in 19 of the 24 that did (RPBE in 4, and rev-vdW-DF2 in 2 if every adsorbate crowds every other), and wrongly in 3 of the 11 that didn't. It was off by 78 K (16%; +58 K) in 18 lowest reported temperatures of growth, against 47 K for guessing, and by 267 K (50%; +255 K) in 8 of decomposition, or 126 K (24%; +37 K) with graphite, against 86 K. Temperatures outside 50 to 650 °C count as those ends, and without graphite 9 of the 15 precursors didn't decompose below 650 °C. Most of the processes that grew the metal burn the ligands of Ru, Rh or Ir, and none confirms the model's growth from a chloride, or of a silicide or an aluminide. The model also missed our pass mark on published processes for Co, Cu, Ni, Pt, W and four nitrides, with no silicide or aluminide among them. They were listed beforehand, but the model was then changed after runs on closely related cycles, and a few weren't calculated. In rev-vdW-DF2 it grew the metal in 13 of 15 that did (7 if every adsorbate crowds every other, and 4 in RPBE), though two of those were only a Cu precursor's own decomposition. The count stayed at 13 until more of nitrogen's steps were added, which made it 14, but that came after these results had been seen, so the gain is no test. It grew the metal in just 2 of 12 more that had been set aside as poorer tests. It grew a conducting nitride in 2 of 10 that did, and only from 450 °C. Of 28 that gave an oxide, another nitride or nothing, it wrongly grew the conductor in 11 (4 with that crowding), and nothing in 14. With O₂ or O₃ as the only co-reactant, all 12 processes of Co, Cu, Ni and W really gave oxides, but it gave the metal in 7. It was off by a mean 122 K (23% of the absolute temperature; +89 K with its sign) in 11 lowest reported temperatures of growth, most of all on the nitrides, against 79 K for guessing their median. In 11 temperatures of decomposition, many only bounds and none on Cu or Ni, it was off by 264 K (51%; +264 K), or 135 K (26%; +84 K) with graphite, against 66 K. Those figures count as 650 °C the 2 that didn't grow below that, and the 7 that didn't decompose (1 with graphite)."], "members": [{"member": "CoSi(100)", "note": "No temperature can be given in r²SCAN+rVV10, optB88-vdW and RPBE. With shared crowding, 648 K. Any metal from the precursor by itself grows at this compound face's rates, though it would soon cover the face, so such growth may be false. The precursor's carbon has no sink in the model's main runs, so any that stays shuts the face, and limits the growth by assumption. A lack of deposition by the precursor alone, or a window's upper end, is therefore no sign that it's stable. In the other limit, if its carbon can also become graphite with no barrier, which may be too easy, the precursor alone still stops up to 650 °C in rev-vdW-DF2. Other residues, or fragments that don't reach bare C, can still shut the face, so that is no sign of stability either. Each functional takes free Co(acac)2 at its own lowest spin, with 1 unpaired electron in rev-vdW-DF2, but 3 in r²SCAN+rVV10. On the face they all began from rev-vdW-DF2's spin, so one that favours another may bind it too weakly, by up to several tenths of an eV.", "rev-vdW-DF2": 773.0}, {"member": "CoSi₂(110)", "note": "No temperature can be given in rev-vdW-DF2, r²SCAN+rVV10, optB88-vdW and RPBE. The precursor's carbon has no sink in the model's main runs, so any that stays shuts the face, and limits the growth by assumption. A lack of deposition by the precursor alone, or a window's upper end, is therefore no sign that it's stable. In the other limit, if its carbon can also become graphite with no barrier, which may be too easy, the precursor alone still stops up to 650 °C in rev-vdW-DF2. Other residues, or fragments that don't reach bare C, can still shut the face, so that is no sign of stability either. Each functional takes free Co(acac)2 at its own lowest spin, with 1 unpaired electron in rev-vdW-DF2, but 3 in r²SCAN+rVV10. On the face they all began from rev-vdW-DF2's spin, so one that favours another may bind it too weakly, by up to several tenths of an eV. Near or below the simulated amounts of O*, DFT's layers rebuild the face or react, so their saturation is unsure, and a real face may go on reacting."}, {"member": "CoSi₂(111)", "note": "No temperature can be given in RPBE. With shared crowding, 773 K. Any metal from the precursor by itself grows at this compound face's rates, though it would soon cover the face, so such growth may be false. The precursor's carbon has no sink in the model's main runs, so any that stays shuts the face, and limits the growth by assumption. A lack of deposition by the precursor alone, or a window's upper end, is therefore no sign that it's stable. In the other limit, if its carbon can also become graphite with no barrier, which may be too easy, the precursor alone still stops up to 650 °C in rev-vdW-DF2. Other residues, or fragments that don't reach bare C, can still shut the face, so that is no sign of stability either. Each functional takes free Co(acac)2 at its own lowest spin, with 1 unpaired electron in rev-vdW-DF2, but 3 in r²SCAN+rVV10. On the face they all began from rev-vdW-DF2's spin, so one that favours another may bind it too weakly, by up to several tenths of an eV. Near or below the simulated amounts of O*, DFT's layers rebuild the face or react, so their saturation is unsure, and a real face may go on reacting.", "rev-vdW-DF2": 748.0, "r²SCAN+rVV10": 823.0, "optB88-vdW": 798.0}]}, {"quantity": "the lowest temperature at which one dose of the precursor by itself leaves a C atom a nm² in broken ligands, in K", "methods_and_checks": ["Our own mean-field simulations of thermal ALD on one face of the film, every 25 °C from 50 to 650 °C, with rate constants from plane-wave DFT: rev-vdW-DF2's structures and vibrations, and each functional's single points. Doses are 10 Pa of the precursor for 2 s and 100 Pa of each co-reactant for 10 s. optB88-vdW is close kin to rev-vdW-DF2, and RPBE has no dispersion, which can give a molecule a false barrier to landing. The model has only the film's own surface and buries free carbon only where a quantity says so, so it can miss the decomposition that ends a real window. It assumes that by-products never return, so that an uphill cycle can run, that a dose of Si or B limits itself, and that just one layer of a compound film can react in a cycle, and mixes freely. It also assumes that H and a co-reactant's own species don't crowd the precursor's, though in DFT's layers they do. Many windows rest on that, so a note gives rev-vdW-DF2's value with shared crowding where it differs. Each cycle has its own list of steps, whose choice can change a carbon-bearing precursor's growth hundreds of times, and decide whether there is any. A full layer can jam, since a step's products need their whole size in it, which can give a false lack of growth. Growth can be very sensitive to those sizes: making one residue 7% smaller cut one cycle's a hundredfold, and giving fragments that differ only in H their own sizes, in place of one, moved some onsets by over 200 K, in several functionals alike. Growth counts as the film's where it's near its composition, the precursor doesn't go on depositing with its residues, and no one foreign solid stays favoured, with over one atom a nm² of its foreign elements on the face, through all the doses (in unlimited growth, the precursor's) of the last cycle, or of most of the last ones where they swing. One usually is after some dose, so a real film may be impure. Growth doesn't count as self-limited where a longer dose of the precursor, or of a co-reactant with Al or Zn, was found to raise the deposit steeply, to several layers. All four functionals put every checked deposition from a halide, a carbonyl or RuO4 too far uphill, by about half of its enthalpy's mean size, so a lack of growth, or etching, may be false even where they agree. This model missed our pass mark against published processes (70% of each outcome right, and temperatures within 50 K, better than guessing their median and 75% in order). So did an earlier version, whose cases guided its changes. It ran at its own doses, on flat faces, and is fitted to no case, but wasn't built blind to any. Growth counted, self-limited or not, at any temperature that the paper tried, unless one foreign solid stayed favoured. The figures are rev-vdW-DF2's. Its new cases are too few for a pass. Of 6 processes that grew the metal, it grew it in 3, but all of those are just old cases with one more dose. In 6 that grew an oxide or a nitride, it grew no metal, but nothing else either. For 7 precursors, its temperatures of decomposition were a mean 219 K from the published ones (42% of the absolute temperature; +162 K with its sign), or 120 K (23%; +40 K) if their carbon can become graphite, against 85 K for guessing their median. Many of the published ones are only upper bounds, and one is disputed. On the old cases, which are no test of the changes, it grew the metal in 19 of the 24 that did (RPBE in 4, and rev-vdW-DF2 in 2 if every adsorbate crowds every other), and wrongly in 3 of the 11 that didn't. It was off by 78 K (16%; +58 K) in 18 lowest reported temperatures of growth, against 47 K for guessing, and by 267 K (50%; +255 K) in 8 of decomposition, or 126 K (24%; +37 K) with graphite, against 86 K. Temperatures outside 50 to 650 °C count as those ends, and without graphite 9 of the 15 precursors didn't decompose below 650 °C. Most of the processes that grew the metal burn the ligands of Ru, Rh or Ir, and none confirms the model's growth from a chloride, or of a silicide or an aluminide. The model also missed our pass mark on published processes for Co, Cu, Ni, Pt, W and four nitrides, with no silicide or aluminide among them. They were listed beforehand, but the model was then changed after runs on closely related cycles, and a few weren't calculated. In rev-vdW-DF2 it grew the metal in 13 of 15 that did (7 if every adsorbate crowds every other, and 4 in RPBE), though two of those were only a Cu precursor's own decomposition. The count stayed at 13 until more of nitrogen's steps were added, which made it 14, but that came after these results had been seen, so the gain is no test. It grew the metal in just 2 of 12 more that had been set aside as poorer tests. It grew a conducting nitride in 2 of 10 that did, and only from 450 °C. Of 28 that gave an oxide, another nitride or nothing, it wrongly grew the conductor in 11 (4 with that crowding), and nothing in 14. With O₂ or O₃ as the only co-reactant, all 12 processes of Co, Cu, Ni and W really gave oxides, but it gave the metal in 7. It was off by a mean 122 K (23% of the absolute temperature; +89 K with its sign) in 11 lowest reported temperatures of growth, most of all on the nitrides, against 79 K for guessing their median. In 11 temperatures of decomposition, many only bounds and none on Cu or Ni, it was off by 264 K (51%; +264 K), or 135 K (26%; +84 K) with graphite, against 66 K. Those figures count as 650 °C the 2 that didn't grow below that, and the 7 that didn't decompose (1 with graphite)."], "members": [{"member": "CoSi(100)", "note": "None up to 923 K in RPBE. Perhaps lower in rev-vdW-DF2, r²SCAN+rVV10 and optB88-vdW. Any metal from the precursor by itself grows at this compound face's rates, though it would soon cover the face, so such growth may be false. The precursor's carbon has no sink in the model's main runs, so any that stays shuts the face, and limits the growth by assumption. A lack of deposition by the precursor alone, or a window's upper end, is therefore no sign that it's stable. In the other limit, if its carbon can also become graphite with no barrier, which may be too easy, the precursor alone still stops up to 650 °C in rev-vdW-DF2. Other residues, or fragments that don't reach bare C, can still shut the face, so that is no sign of stability either. Each functional takes free Co(acac)2 at its own lowest spin, with 1 unpaired electron in rev-vdW-DF2, but 3 in r²SCAN+rVV10. On the face they all began from rev-vdW-DF2's spin, so one that favours another may bind it too weakly, by up to several tenths of an eV.", "rev-vdW-DF2": 323.0, "r²SCAN+rVV10": 323.0, "optB88-vdW": 323.0}, {"member": "CoSi₂(110)", "note": "None up to 923 K in RPBE. Perhaps lower in rev-vdW-DF2, r²SCAN+rVV10 and optB88-vdW. The precursor's carbon has no sink in the model's main runs, so any that stays shuts the face, and limits the growth by assumption. A lack of deposition by the precursor alone, or a window's upper end, is therefore no sign that it's stable. In the other limit, if its carbon can also become graphite with no barrier, which may be too easy, the precursor alone still stops up to 650 °C in rev-vdW-DF2. Other residues, or fragments that don't reach bare C, can still shut the face, so that is no sign of stability either. Each functional takes free Co(acac)2 at its own lowest spin, with 1 unpaired electron in rev-vdW-DF2, but 3 in r²SCAN+rVV10. On the face they all began from rev-vdW-DF2's spin, so one that favours another may bind it too weakly, by up to several tenths of an eV. Near or below the simulated amounts of O*, DFT's layers rebuild the face or react, so their saturation is unsure, and a real face may go on reacting.", "rev-vdW-DF2": 323.0, "r²SCAN+rVV10": 323.0, "optB88-vdW": 323.0}, {"member": "CoSi₂(111)", "note": "None up to 923 K in RPBE. Perhaps lower in rev-vdW-DF2, r²SCAN+rVV10 and optB88-vdW. Any metal from the precursor by itself grows at this compound face's rates, though it would soon cover the face, so such growth may be false. The precursor's carbon has no sink in the model's main runs, so any that stays shuts the face, and limits the growth by assumption. A lack of deposition by the precursor alone, or a window's upper end, is therefore no sign that it's stable. In the other limit, if its carbon can also become graphite with no barrier, which may be too easy, the precursor alone still stops up to 650 °C in rev-vdW-DF2. Other residues, or fragments that don't reach bare C, can still shut the face, so that is no sign of stability either. Each functional takes free Co(acac)2 at its own lowest spin, with 1 unpaired electron in rev-vdW-DF2, but 3 in r²SCAN+rVV10. On the face they all began from rev-vdW-DF2's spin, so one that favours another may bind it too weakly, by up to several tenths of an eV. Near or below the simulated amounts of O*, DFT's layers rebuild the face or react, so their saturation is unsure, and a real face may go on reacting.", "rev-vdW-DF2": 323.0, "r²SCAN+rVV10": 323.0, "optB88-vdW": 323.0}], "agreement": {"margin": 25.0, "all methods": {"on_each_member's_sign": {"agree": 3, "disagree": 0}, "on_each_pair's_order": {"agree": 0, "disagree": 0, "too_close_to_tell": 3}}, "r²SCAN+rVV10 against rev-vdW-DF2": {"on_each_member's_sign": {"agree": 3, "disagree": 0}, "on_each_pair's_order": {"agree": 0, "disagree": 0, "too_close_to_tell": 3}, "mean_difference": 0.0, "mean_absolute_difference_as_percent_of_the_mean_size": 0.0, "mean_absolute_difference_in_changes_between_members_as_percent_of_their_mean_size": null}, "optB88-vdW against rev-vdW-DF2": {"on_each_member's_sign": {"agree": 3, "disagree": 0}, "on_each_pair's_order": {"agree": 0, "disagree": 0, "too_close_to_tell": 3}, "mean_difference": 0.0, "mean_absolute_difference_as_percent_of_the_mean_size": 0.0, "mean_absolute_difference_in_changes_between_members_as_percent_of_their_mean_size": null}}}, {"quantity": "the width of the film's window of self-limited growth up to 400 °C, in K (25 for each temperature in it)", "methods_and_checks": ["Our own mean-field simulations of thermal ALD on one face of the film, every 25 °C from 50 to 650 °C, with rate constants from plane-wave DFT: rev-vdW-DF2's structures and vibrations, and each functional's single points. Doses are 10 Pa of the precursor for 2 s and 100 Pa of each co-reactant for 10 s. optB88-vdW is close kin to rev-vdW-DF2, and RPBE has no dispersion, which can give a molecule a false barrier to landing. The model has only the film's own surface and buries free carbon only where a quantity says so, so it can miss the decomposition that ends a real window. It assumes that by-products never return, so that an uphill cycle can run, that a dose of Si or B limits itself, and that just one layer of a compound film can react in a cycle, and mixes freely. It also assumes that H and a co-reactant's own species don't crowd the precursor's, though in DFT's layers they do. Many windows rest on that, so a note gives rev-vdW-DF2's value with shared crowding where it differs. Each cycle has its own list of steps, whose choice can change a carbon-bearing precursor's growth hundreds of times, and decide whether there is any. A full layer can jam, since a step's products need their whole size in it, which can give a false lack of growth. Growth can be very sensitive to those sizes: making one residue 7% smaller cut one cycle's a hundredfold, and giving fragments that differ only in H their own sizes, in place of one, moved some onsets by over 200 K, in several functionals alike. Growth counts as the film's where it's near its composition, the precursor doesn't go on depositing with its residues, and no one foreign solid stays favoured, with over one atom a nm² of its foreign elements on the face, through all the doses (in unlimited growth, the precursor's) of the last cycle, or of most of the last ones where they swing. One usually is after some dose, so a real film may be impure. Growth doesn't count as self-limited where a longer dose of the precursor, or of a co-reactant with Al or Zn, was found to raise the deposit steeply, to several layers. All four functionals put every checked deposition from a halide, a carbonyl or RuO4 too far uphill, by about half of its enthalpy's mean size, so a lack of growth, or etching, may be false even where they agree. This model missed our pass mark against published processes (70% of each outcome right, and temperatures within 50 K, better than guessing their median and 75% in order). So did an earlier version, whose cases guided its changes. It ran at its own doses, on flat faces, and is fitted to no case, but wasn't built blind to any. Growth counted, self-limited or not, at any temperature that the paper tried, unless one foreign solid stayed favoured. The figures are rev-vdW-DF2's. Its new cases are too few for a pass. Of 6 processes that grew the metal, it grew it in 3, but all of those are just old cases with one more dose. In 6 that grew an oxide or a nitride, it grew no metal, but nothing else either. For 7 precursors, its temperatures of decomposition were a mean 219 K from the published ones (42% of the absolute temperature; +162 K with its sign), or 120 K (23%; +40 K) if their carbon can become graphite, against 85 K for guessing their median. Many of the published ones are only upper bounds, and one is disputed. On the old cases, which are no test of the changes, it grew the metal in 19 of the 24 that did (RPBE in 4, and rev-vdW-DF2 in 2 if every adsorbate crowds every other), and wrongly in 3 of the 11 that didn't. It was off by 78 K (16%; +58 K) in 18 lowest reported temperatures of growth, against 47 K for guessing, and by 267 K (50%; +255 K) in 8 of decomposition, or 126 K (24%; +37 K) with graphite, against 86 K. Temperatures outside 50 to 650 °C count as those ends, and without graphite 9 of the 15 precursors didn't decompose below 650 °C. Most of the processes that grew the metal burn the ligands of Ru, Rh or Ir, and none confirms the model's growth from a chloride, or of a silicide or an aluminide. The model also missed our pass mark on published processes for Co, Cu, Ni, Pt, W and four nitrides, with no silicide or aluminide among them. They were listed beforehand, but the model was then changed after runs on closely related cycles, and a few weren't calculated. In rev-vdW-DF2 it grew the metal in 13 of 15 that did (7 if every adsorbate crowds every other, and 4 in RPBE), though two of those were only a Cu precursor's own decomposition. The count stayed at 13 until more of nitrogen's steps were added, which made it 14, but that came after these results had been seen, so the gain is no test. It grew the metal in just 2 of 12 more that had been set aside as poorer tests. It grew a conducting nitride in 2 of 10 that did, and only from 450 °C. Of 28 that gave an oxide, another nitride or nothing, it wrongly grew the conductor in 11 (4 with that crowding), and nothing in 14. With O₂ or O₃ as the only co-reactant, all 12 processes of Co, Cu, Ni and W really gave oxides, but it gave the metal in 7. It was off by a mean 122 K (23% of the absolute temperature; +89 K with its sign) in 11 lowest reported temperatures of growth, most of all on the nitrides, against 79 K for guessing their median. In 11 temperatures of decomposition, many only bounds and none on Cu or Ni, it was off by 264 K (51%; +264 K), or 135 K (26%; +84 K) with graphite, against 66 K. Those figures count as 650 °C the 2 that didn't grow below that, and the 7 that didn't decompose (1 with graphite)."], "members": [{"member": "CoSi(100)", "note": "Any metal from the precursor by itself grows at this compound face's rates, though it would soon cover the face, so such growth may be false. The precursor's carbon has no sink in the model's main runs, so any that stays shuts the face, and limits the growth by assumption. A lack of deposition by the precursor alone, or a window's upper end, is therefore no sign that it's stable. In the other limit, if its carbon can also become graphite with no barrier, which may be too easy, the precursor alone still stops up to 650 °C in rev-vdW-DF2. Other residues, or fragments that don't reach bare C, can still shut the face, so that is no sign of stability either. Each functional takes free Co(acac)2 at its own lowest spin, with 1 unpaired electron in rev-vdW-DF2, but 3 in r²SCAN+rVV10. On the face they all began from rev-vdW-DF2's spin, so one that favours another may bind it too weakly, by up to several tenths of an eV.", "rev-vdW-DF2": 0.0, "r²SCAN+rVV10": 0.0, "optB88-vdW": 0.0, "RPBE": 0.0}, {"member": "CoSi₂(110)", "note": "The precursor's carbon has no sink in the model's main runs, so any that stays shuts the face, and limits the growth by assumption. A lack of deposition by the precursor alone, or a window's upper end, is therefore no sign that it's stable. In the other limit, if its carbon can also become graphite with no barrier, which may be too easy, the precursor alone still stops up to 650 °C in rev-vdW-DF2. Other residues, or fragments that don't reach bare C, can still shut the face, so that is no sign of stability either. Each functional takes free Co(acac)2 at its own lowest spin, with 1 unpaired electron in rev-vdW-DF2, but 3 in r²SCAN+rVV10. On the face they all began from rev-vdW-DF2's spin, so one that favours another may bind it too weakly, by up to several tenths of an eV. Near or below the simulated amounts of O*, DFT's layers rebuild the face or react, so their saturation is unsure, and a real face may go on reacting.", "rev-vdW-DF2": 0.0, "r²SCAN+rVV10": 0.0, "optB88-vdW": 0.0, "RPBE": 0.0}, {"member": "CoSi₂(111)", "note": "Any metal from the precursor by itself grows at this compound face's rates, though it would soon cover the face, so such growth may be false. The precursor's carbon has no sink in the model's main runs, so any that stays shuts the face, and limits the growth by assumption. A lack of deposition by the precursor alone, or a window's upper end, is therefore no sign that it's stable. In the other limit, if its carbon can also become graphite with no barrier, which may be too easy, the precursor alone still stops up to 650 °C in rev-vdW-DF2. Other residues, or fragments that don't reach bare C, can still shut the face, so that is no sign of stability either. Each functional takes free Co(acac)2 at its own lowest spin, with 1 unpaired electron in rev-vdW-DF2, but 3 in r²SCAN+rVV10. On the face they all began from rev-vdW-DF2's spin, so one that favours another may bind it too weakly, by up to several tenths of an eV. Near or below the simulated amounts of O*, DFT's layers rebuild the face or react, so their saturation is unsure, and a real face may go on reacting.", "rev-vdW-DF2": 0.0, "r²SCAN+rVV10": 0.0, "optB88-vdW": 0.0, "RPBE": 0.0}], "agreement": {"margin": 25.0, "all methods but RPBE": {"on_each_member's_sign": {"agree": 0, "disagree": 0, "too_close_to_tell": 3}, "on_each_pair's_order": {"agree": 0, "disagree": 0, "too_close_to_tell": 3}}, "all methods": {"on_each_member's_sign": {"agree": 0, "disagree": 0, "too_close_to_tell": 3}, "on_each_pair's_order": {"agree": 0, "disagree": 0, "too_close_to_tell": 3}}, "r²SCAN+rVV10 against rev-vdW-DF2": {"on_each_member's_sign": {"agree": 0, "disagree": 0, "too_close_to_tell": 3}, "on_each_pair's_order": {"agree": 0, "disagree": 0, "too_close_to_tell": 3}, "mean_difference": 0.0, "mean_absolute_difference_as_percent_of_the_mean_size": null, "mean_absolute_difference_in_changes_between_members_as_percent_of_their_mean_size": null}, "optB88-vdW against rev-vdW-DF2": {"on_each_member's_sign": {"agree": 0, "disagree": 0, "too_close_to_tell": 3}, "on_each_pair's_order": {"agree": 0, "disagree": 0, "too_close_to_tell": 3}, "mean_difference": 0.0, "mean_absolute_difference_as_percent_of_the_mean_size": null, "mean_absolute_difference_in_changes_between_members_as_percent_of_their_mean_size": null}, "RPBE against rev-vdW-DF2": {"on_each_member's_sign": {"agree": 0, "disagree": 0, "too_close_to_tell": 3}, "on_each_pair's_order": {"agree": 0, "disagree": 0, "too_close_to_tell": 3}, "mean_difference": 0.0, "mean_absolute_difference_as_percent_of_the_mean_size": null, "mean_absolute_difference_in_changes_between_members_as_percent_of_their_mean_size": null}}}]}